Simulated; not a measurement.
{"formula": "Ba3AgPdO6", "space_group": "R-3c", "property": "magnetic ground state among collinear orders", "method": {"name": "r²SCAN", "program": "dft", "known_error": "On oxides and halides that come out as metals without a U in our tests, it told rightly whether a magnet has a net moment or is an antiferromagnet in 25 of 44, and gave moments to 32 of 38 that have no magnetic order. Its competing phases and elements may have used one too. Put on one zero, their energies agreed within 0.13 meV per atom in nine of ten, but about one magnetic run in fifty ended in another state."}, "notes": ["The moments are spins alone, and a site's is that within a sphere whose radius is about 0.4 of its atom's shortest bond.", "Without a U, r²SCAN can turn an insulating oxide or halide with moments into a metal.", "r²SCAN can give a metal moments that are too large, or that the real one lacks, and can choose the wrong order."], "caution": "Some of these results are doubtful; see the notes after them.", "values": {"magnetic_order": "ferromagnetic", "kind_of_order_is_decided_in_this_method": false, "net_moment_μB_per_formula_unit": 1.0, "magnetisation_T": 0.066, "site_moments_μB": {"Ag": 0.27, "Pd": 0.08, "O": 0.11}, "spin_polarisation_at_fermi_level_percent": -95, "whole_band_gap_of_the_insulating_spin_eV": 1.98, "list_of_orders": [{"order": "spins opposed in none of the Ag–Ag pairs at 6.01 Å, 2/3 at 6.15 Å and 2/3 at 7.06 Å", "energy_meV_per_magnetic_atom": -2.0}, {"order": "parallel spins", "energy_meV_per_magnetic_atom": 0}, {"order": "spins opposed in half of the Ag–Ag pairs at 6.01 Å, half at 6.15 Å and 1/3 at 7.06 Å", "energy_meV_per_magnetic_atom": 12.0}, {"order": "spins opposed in half of the Ag–Ag pairs at 6.01 Å, half at 6.15 Å and all at 7.06 Å", "energy_meV_per_magnetic_atom": 13.8}, {"order": "spins opposed in all of the Ag–Ag pairs at 6.01 Å, all at 6.15 Å and none at 7.06 Å", "energy_meV_per_magnetic_atom": 24}]}, "structure": {"cell": {"a": 10.071, "c": 12.023}, "sites": [["Ag", "6a", 0, 0, 0.25], ["Ba", "18e", 0.3585, 0, 0.25], ["Pd", "6b", 0, 0, 0], ["O", "36f", 0.0156, 0.1673, 0.3984]], "relaxed_in": "r²SCAN", "starting_structure": "a guess, made by putting other elements into another crystal's structure, and relaxing or resizing it with learned potentials"}, "ground_state": {"method": "r²SCAN", "program": "dft", "energy_above_hull_meV_per_atom": 13}, "notes_on_the_results": {"notes": ["By their coarse meshes of k-points, the list's energies can be several meV off.", "The polarisation is averaged over about 0.1 eV, and is negative since it favours the minority spin.", "The magnetic order is undecided, since the lowest states are too close to rank with confidence. One of them has opposed spins and no net moment, and the values are for another.", "This is the lowest state found from 14 collinear starts. The list's distances and energies, per Ag, are from rougher runs with fewer k-points, on the structure relaxed from parallel spins. With the full k-points, and relaxed only where that promised a gain, the best other state lies 2.4 meV per Ag higher. The list leaves out further states, from +31 up.", "The Ag ions lie on a symmetry axis and, by a rough count from the net moment, may have their d level partly filled. Uniform strains that split it led to no clearly lower state, but no run started from a Jahn–Teller distortion that alternates from ion to ion. So r²SCAN could have missed a gap that needs such a distortion, or an order of the orbitals or charges.", "The ground state's Fermi level lies about 0.3 eV below a gap of about 1.5 eV, with 2 holes between them for every 22 atoms. It is a half-metal, with its gap in the majority spin."]}}